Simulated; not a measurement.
{"series": "Pairs of Al on a site of Ge with a defect on a site of Ge in rutile GeO2, at the charge -1", "what_changes": "the partner", "about": "These values are gathered from the members' own records, and the series may have further members that aren't given here. A pair of members is compared in the methods that have both. The methods disagree on it if two put it in opposite orders, each by more than any stated margin, and it's otherwise too close to tell if one is within that margin. Signs are counted likewise. A percentage is null where the mean size is within the margin. Agreement between methods doesn't show that they're right.", "quantities": [{"quantity": "the relaxation volume with the Fermi level tied to the valence band's edge, in Å³", "methods_and_checks": ["Plane-wave PAW DFT, from supercells' stresses, with each method on its own lattice. Against measurements, and as a share of their mean size, HSE06 missed the volumes of 12 dopants in Si, Ge, GaAs and diamond by 20% on average, the pressure shifts of 16 levels in Si, Ge, GaAs and InP by 19%, and the traceless dipoles of 6 defects in Si and diamond by 26%, with every clear sign right. Most of those levels' shifts are largely the band's own. No other host was checked, and so no oxide or nitride."], "members": [{"member": "Al on a site of Ge", "HSE06": 0.0, "DD-r²SCAN": 0.4, "HSEsol": 0.0}, {"member": "Ga on a site of Ge", "HSE06": 3.2, "DD-r²SCAN": 3.4, "HSEsol": 3.0}, {"member": "Si on a site of Ge", "HSE06": -4.8, "DD-r²SCAN": -4.3, "r²SCAN": -4.9, "HSEsol": -4.5}], "agreement": {"margin": 0.7, "all methods": {"on_each_member's_sign": {"agree": 2, "disagree": 0, "too_close_to_tell": 1}, "on_each_pair's_order": {"agree": 3, "disagree": 0}}, "DD-r²SCAN against HSE06": {"on_each_member's_sign": {"agree": 2, "disagree": 0, "too_close_to_tell": 1}, "on_each_pair's_order": {"agree": 3, "disagree": 0}, "mean_difference": 0.367, "mean_absolute_difference_as_percent_of_the_mean_size": 13.7, "mean_absolute_difference_in_changes_between_members_as_percent_of_their_mean_size": 3.8}, "HSEsol against HSE06": {"on_each_member's_sign": {"agree": 2, "disagree": 0, "too_close_to_tell": 1}, "on_each_pair's_order": {"agree": 3, "disagree": 0}, "mean_difference": 0.0333, "mean_absolute_difference_as_percent_of_the_mean_size": 6.2, "mean_absolute_difference_in_changes_between_members_as_percent_of_their_mean_size": 6.2}}}]}